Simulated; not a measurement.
{"material": "P-4m2 CdZnTe₂(001) [zincblende (100)] on P4/nmm AgLaOS(001)", "family": "junctions of semiconductors and insulators", "design": {"substrate": "AgLaOS", "film": "CdZnTe2", "fit": 1}, "method": "One abrupt interface between two stoichiometric slabs in vacuum, at 0 K, with the film strained to the substrate. Indices are on the axes of each space group's standard setting. Each crystal was relaxed beforehand in r²SCAN+rVV10 in VASP. The learned potential PET-MAD ranked its faces and endings, and with D3 chose the arrangement, and but for magnetic metals and some other magnets set the film's thinning and inner displacements and each slab's far face, which DFT holds as they are. r²SCAN+rVV10 in our DFT code (PAW, 480 eV, dipole correction) relaxed up to 6 Å on each side of the interface, and the same atoms of each slab alone, for up to three pairs of endings. The values are those of the pair with the highest work of separation less the cost of its two cuts, which is the potential's less what the bare slabs gain in DFT. A further search with PET-MAD and D3 then tried CdZnTe₂(001) with endings that keep alternate atoms of a plane, as on a chessboard. Its best pair of endings was relaxed in the same way, with its next if that was within 0.5 J/m², unless the potential put them over 1.5 J/m² behind the first search's best. They're ranked against single points of the first search's leading pair on that build, whose relaxed bare substrate they use where they share it. In that ranking the cuts' costs are from the bare slabs' DFT energies, with the potential's allowance for one face of a slab having relaxed more than the other. Any lead of under 0.4 J/m² then counts as a tie. Band edges are those of the unstrained bulk crystals in HSE06, plus any spin–orbit shift, lined up by the atoms' potentials in each slab's middle, and followed to the interface along any field there. The spin–orbit shifts of AgLaOS and CdZnTe₂ are from r²SCAN in VASP.", "check_against_measurements": {"summary": "The valence offsets were compared with published measurements on 103 pairs, whatever face was measured, and the conduction offsets on 40, many of them derived from measured gaps. They were 0.91 and 0.93 eV off (root mean square). Half of the valence offsets were within 0.38 eV, but 19 missed by over 1 eV, and the worst by 3.9 eV. Sorted afterwards, those with a face that is said to be made neutral by a partly filled plane, or with a warning of a field, did no better than predicting no change, and those with a gap of over 6 eV were about 1.2 eV off. The work and the dipole are unchecked. About a fifth of the library was added after this comparison: most of its magnets, ordered alloys and semimetals, every crystal of over 24 atoms, and those with Pr, Nd or a noble gas.", "properties": {"valence offset": {"bar": "missed, with a mean error in a change of 0.92 eV, against a bar of 0.35 and 1.76 for predicting no change", "least_change_taken_as_resolved": "0.95 eV"}, "conduction offset": {"bar": "missed, with a mean error in a change of 0.70 eV, against a bar of 0.35 and 1.42 for predicting no change", "least_change_taken_as_resolved": "0.95 eV"}}}, "warnings": ["Under this face, CdZnTe₂'s ordered cell has planes with unlike shares of Cd and Zn, where a random alloy's are alike. So its bare levels and the values belong to this ordering and ending, and needn't be the alloy's.", "CdZnTe₂ is a small ordered cell, which stands for a crystal whose mixed atoms are usually disordered. Its gap and band edges may differ from a random one's by a few tenths of an eV.", "Nothing tests how far the two crystals would react in time, or whether this interface could be grown. Other faces, endings or oxygen contents can give very different values."], "caution": "Some of these results are doubtful; see the notes after them.", "substrate": {"formula": "AgLaOS", "space_group": "P4/nmm", "lattice_lengths_A": [4.052, 4.052, 9.009], "face": "(001)", "cells_in_the_ending": 1, "outer_planes_before_relaxing": "Ag, S at 1.7 Å (the cut goes through a plane of Ag₂, and leaves it partly filled, with Ag)", "on_the_relaxed_bare_face": "each element's outermost atom lies at a depth of 0.0 Å for S, 1.1 Å for Ag, 4.2 Å for La and 5.4 Å for O", "hse06_gap_eV": 2.39, "r2scan_rvv10_gap_without_spin_orbit_coupling_eV": 1.77, "spin_orbit_coupling_included": true, "bare_ionisation_energy_eV": null, "bare_electron_affinity_eV": null}, "film": {"formula": "CdZnTe2", "space_group": "P-4m2", "lattice_lengths_A": [4.431, 4.431, 6.381], "face": "(001)", "cells_in_the_ending": 2, "outer_planes_before_relaxing": "Zn, Te₂ at 1.5 Å", "on_the_relaxed_bare_face": "each element's outermost atom lies at a depth of 0.0 Å for Te, 0.0 Å for Zn and 1.7 Å for Cd", "note": "The lattice lengths are the unstrained crystal's, and the bare levels the strained film's.", "hse06_gap_eV": 1.53, "r2scan_rvv10_gap_without_spin_orbit_coupling_eV": 1.36, "spin_orbit_coupling_included": true, "bare_ionisation_energy_eV": 5.24, "bare_electron_affinity_eV": 3.72}, "fit": "4 cells of CdZnTe₂(001) on 5 of AgLaOS(001), with [100] along [120], in 82.1 Å² and 144 atoms; the film is strained by +2.2% and +2.2% in the plane and −2.9% along its normal", "values": {"valence_offset_eV": 0.12, "conduction_offset_eV": -0.74, "work_of_separation_J_per_m2": null, "shortest_distance_across_A": 2.23, "interface_dipole_eV": null, "alignment": "between types I and II, as the two valence edges are nearly level"}, "standard_errors": {"valence_offset_eV": 0.01, "conduction_offset_eV": 0.01, "interface_dipole_eV": null, "shortest_distance_across_A": 0.11}, "definitions": {"valence_offset_eV": "The film's valence edge less the substrate's.", "conduction_offset_eV": "The film's conduction edge less the substrate's.", "work_of_separation_J_per_m2": "The energy to part the interface into two relaxed slabs, with the film still strained.", "shortest_distance_across_A": "The shortest distance between an atom of the substrate and one of the film.", "interface_dipole_eV": "How far joining raises the film's levels against the substrate's, from where a common vacuum level puts them.", "standard_errors": "Rough allowances for tied endings, a field in a slab, charge in r²SCAN's bands or a semimetal's gap on the k-mesh. They aren't statistical, and leave out the method's own error."}, "search": ["AgLaOS ends, before relaxing and in one cell of its face, in Ag, S at 1.7 Å (the cut goes through a plane of Ag₂, and leaves it partly filled, with Ag)", "CdZnTe₂(001) is made neutral by a partly filled outer plane, and ends, before relaxing and in 2 cells of its face, in Zn, Te₂ at 1.5 Å", "CdZnTe₂'s indices are on its ordered cell's axes, and its (001) is the (100) face of its parent zincblende"], "other_endings": null, "bonding": "shortest distance across 2.23 Å (Zn–S, the film's atom first); contacts within 1.17 times their covalent radii and 0.7 Å of both atoms' shortest: Zn–S 2.4 per nm² at 2.23 Å, Te–Ag 7.3 per nm² at 2.76–3.07 Å, Zn–Ag 1.2 per nm² at 2.88 Å", "structure": {"cell_A": [[4.052, 8.104, 0.0], [-8.104, 4.052, 0.0], [0.0, 0.0, 56.0]], "symbols": "Ag S La O O La S Ag Ag S La O O La S Ag Ag S La O O La S Ag Ag S La O O La S Ag Ag S La O O La S Ag Ag S La O O La S Ag Ag S La O O La S Ag Ag S La O O La S Ag Ag S La O O La S Ag Ag S La O O La S Ag Zn Te Te Cd Cd Te Te Zn Zn Te Te Cd Cd Te Te Zn Zn Te Te Cd Cd Te Te Zn Zn Te Te Cd Cd Te Te Zn Zn Te Te Cd Cd Te Te Zn Zn Te Te Cd Cd Te Te Zn Zn Te Te Cd Cd Te Te Zn Zn Te Te Cd Cd Te Te Zn", "substrate_atoms": 80, "positions_from_the_learned_potential_A": [[-4.05, 4.05, 7.32], [-4.06, 6.07, 8.52], [-2.03, 4.05, 10.17], [-4.05, 4.05, 11.36], [-2.03, 6.08, 11.39], [-4.05, 6.08, 12.61], [-2.03, 4.05, 14.15], [-4.05, 4.05, 15.89], [-2.03, 6.08, 15.89], [-4.05, 6.08, 17.63], [-2.03, 4.05, 19.16], [-4.06, 4.06, 20.35], [-2.03, 6.09, 20.4], [-4.06, 6.06, 21.62], [-2.1, 4.0, 23.03], [-1.63, 5.93, 24.78], [-4.05, 8.1, 7.32], [-4.06, 10.12, 8.52], [-2.03, 8.1, 10.17], [-4.05, 8.1, 11.36], [-2.03, 10.13, 11.39], [-4.05, 10.13, 12.61], [-2.03, 8.1, 14.15], [-4.05, 8.1, 15.89], [-2.03, 10.13, 15.89], [-4.05, 10.13, 17.63], [-2.03, 8.1, 19.16], [-4.05, 8.11, 20.43], [-2.03, 10.11, 20.39], [-4.03, 10.15, 21.62], [-1.93, 7.99, 23.33], [-3.98, 11.87, 24.57], [-4.05, 12.15, 7.32], [-0.01, 2.02, 8.52], [-6.08, 4.05, 10.17], [4.05, 8.1, 11.36], [-6.08, 6.08, 11.39], [-0.0, 2.03, 12.61], [-6.08, 4.05, 14.15], [0.0, 0.0, 15.89], [-6.08, 6.08, 15.89], [-0.0, 2.03, 17.63], [-6.08, 4.05, 19.16], [-8.09, 4.05, 20.36], [-6.07, 6.1, 20.39], [-0.0, 2.02, 21.61], [-6.05, 4.04, 23.09], [-4.05, 4.34, 24.6], [0.0, 4.05, 7.32], [-0.01, 6.07, 8.52], [2.02, 4.05, 10.17], [-0.0, 4.05, 11.36], [2.03, 6.08, 11.39], [-0.0, 6.08, 12.61], [2.03, 4.05, 14.15], [-0.0, 4.05, 15.89], [2.03, 6.08, 15.89], [-0.0, 6.08, 17.63], [2.03, 4.05, 19.16], [0.01, 4.06, 20.38], [2.04, 6.07, 20.41], [-0.0, 6.08, 21.61], [1.89, 4.15, 23.35], [1.67, 6.2, 24.8], [0.0, 8.1, 7.32], [-0.01, 10.12, 8.52], [2.02, 8.1, 10.17], [-0.0, 8.1, 11.36], [-2.03, 2.03, 11.39], [-4.05, 2.03, 12.61], [2.03, 8.1, 14.15], [-0.0, 8.1, 15.89], [-2.03, 2.03, 15.89], [-4.05, 2.03, 17.63], [2.03, 8.1, 19.16], [-0.0, 8.1, 20.39], [-2.02, 2.03, 20.35], [-4.05, 2.04, 21.62], [2.1, 8.21, 23.09], [-1.95, 2.02, 24.75], [2.93, 7.03, 48.67], [1.83, 4.84, 48.68], [-2.05, 7.2, 48.68], [-2.14, 1.96, 46.94], [-0.11, 6.0, 46.95], [-1.12, 3.98, 45.25], [0.91, 8.03, 45.25], [2.93, 7.02, 43.83], [0.91, 2.96, 43.83], [1.92, 4.99, 42.41], [-2.13, 7.02, 42.41], [-2.13, 1.95, 40.73], [-0.11, 6.0, 40.73], [-1.12, 3.98, 39.05], [0.91, 8.03, 39.05], [2.93, 7.02, 37.63], [0.91, 2.96, 37.63], [1.92, 4.99, 36.21], [-2.13, 7.02, 36.21], [-2.13, 1.95, 34.53], [-0.11, 6.0, 34.53], [-1.12, 3.98, 32.86], [0.91, 8.03, 32.86], [2.93, 7.02, 31.43], [0.91, 2.96, 31.43], [1.94, 4.98, 30.03], [-2.16, 7.03, 30.04], [-2.12, 1.94, 28.29], [-0.09, 6.05, 28.46], [-0.83, 3.94, 26.63], [0.64, 8.08, 26.61], [1.4, 3.29, 25.37], [-3.14, 5.0, 48.67], [-4.24, 2.81, 48.68], [-0.03, 1.12, 48.68], [-4.17, 8.03, 46.94], [-6.19, 3.98, 46.95], [-3.15, 10.06, 45.25], [-5.17, 6.0, 45.25], [-3.15, 4.99, 43.83], [-1.12, 9.04, 43.83], [-4.16, 2.96, 42.41], [-0.11, 0.94, 42.41], [-4.16, 8.03, 40.73], [-6.19, 3.98, 40.73], [-3.15, 10.06, 39.05], [-5.17, 6.0, 39.05], [-3.15, 4.99, 37.63], [-1.12, 9.04, 37.63], [-4.16, 2.96, 36.21], [-0.11, 0.94, 36.21], [-4.16, 8.03, 34.53], [-6.19, 3.98, 34.53], [-3.15, 10.06, 32.86], [-5.17, 6.0, 32.86], [-3.15, 4.99, 31.43], [-1.12, 9.04, 31.43], [-4.14, 2.96, 29.99], [-0.11, 0.94, 29.99], [-4.17, 8.01, 28.33], [-6.19, 3.97, 28.32], [-3.38, 10.16, 26.65], [-4.98, 5.91, 26.65], [-1.59, 8.81, 25.4]], "relaxed_positions_A": [[-4.05, 4.05, 7.32], [-4.06, 6.07, 8.52], [-2.03, 4.05, 10.17], [-4.05, 4.05, 11.36], [-2.03, 6.08, 11.39], [-4.05, 6.08, 12.61], [-2.03, 4.05, 14.15], [-4.05, 4.05, 15.89], [-2.03, 6.08, 15.89], [-4.05, 6.08, 17.63], [-2.03, 4.05, 19.16], [-4.06, 4.06, 20.36], [-2.03, 6.09, 20.41], [-4.07, 6.06, 21.63], [-2.11, 3.97, 23.1], [-1.82, 5.95, 24.8], [-4.05, 8.1, 7.32], [-4.06, 10.12, 8.52], [-2.03, 8.1, 10.17], [-4.05, 8.1, 11.36], [-2.03, 10.13, 11.39], [-4.05, 10.13, 12.61], [-2.03, 8.1, 14.15], [-4.05, 8.1, 15.89], [-2.03, 10.13, 15.89], [-4.05, 10.13, 17.63], [-2.03, 8.1, 19.16], [-4.05, 8.1, 20.44], [-2.03, 10.11, 20.39], [-4.03, 10.15, 21.63], [-1.94, 8.01, 23.34], [-3.98, 12.01, 24.65], [-4.05, 12.15, 7.32], [-0.01, 2.02, 8.52], [-6.08, 4.05, 10.17], [4.05, 8.1, 11.36], [-6.08, 6.08, 11.39], [0.0, 2.03, 12.61], [-6.08, 4.05, 14.15], [0.0, 0.0, 15.89], [-6.08, 6.08, 15.89], [0.0, 2.03, 17.63], [-6.08, 4.05, 19.16], [-8.1, 4.04, 20.37], [-6.08, 6.1, 20.39], [-0.0, 2.02, 21.62], [-6.08, 4.04, 23.12], [-4.11, 4.21, 24.64], [0.0, 4.05, 7.32], [-0.01, 6.07, 8.52], [2.02, 4.05, 10.17], [-0.0, 4.05, 11.36], [2.03, 6.08, 11.39], [0.0, 6.08, 12.61], [2.03, 4.05, 14.15], [0.0, 4.05, 15.89], [2.03, 6.08, 15.89], [0.0, 6.08, 17.63], [2.03, 4.05, 19.16], [0.0, 4.06, 20.39], [2.03, 6.07, 20.42], [-0.0, 6.08, 21.63], [1.9, 4.13, 23.36], [1.84, 6.18, 24.82], [0.0, 8.1, 7.32], [-0.01, 10.12, 8.52], [2.02, 8.1, 10.17], [-0.0, 8.1, 11.36], [-2.03, 2.03, 11.39], [-4.05, 2.03, 12.61], [2.03, 8.1, 14.15], [0.0, 8.1, 15.89], [-2.03, 2.03, 15.89], [-4.05, 2.03, 17.63], [2.03, 8.1, 19.16], [-0.0, 8.1, 20.4], [-2.03, 2.02, 20.36], [-4.05, 2.04, 21.62], [2.1, 8.2, 23.13], [-1.99, 2.02, 24.8], [2.95, 7.04, 48.66], [1.85, 4.85, 48.67], [-2.03, 7.21, 48.67], [-2.12, 1.97, 46.93], [-0.09, 6.02, 46.94], [-1.11, 4.0, 45.24], [0.92, 8.04, 45.24], [2.95, 7.03, 43.82], [0.92, 2.98, 43.82], [1.94, 5.01, 42.4], [-2.12, 7.03, 42.4], [-2.12, 1.97, 40.72], [-0.09, 6.02, 40.72], [-1.1, 3.99, 39.04], [0.92, 8.05, 39.04], [2.95, 7.03, 37.62], [0.92, 2.98, 37.62], [1.94, 5.01, 36.2], [-2.12, 7.03, 36.2], [-2.12, 1.97, 34.52], [-0.09, 6.02, 34.52], [-1.1, 3.99, 32.85], [0.92, 8.05, 32.85], [2.95, 7.03, 31.42], [0.92, 2.98, 31.42], [1.97, 4.99, 30.04], [-2.16, 7.05, 30.04], [-2.11, 1.98, 28.25], [-0.08, 6.06, 28.49], [-0.83, 4.01, 26.63], [0.7, 8.05, 26.62], [1.41, 3.33, 25.39], [-3.13, 5.02, 48.66], [-4.23, 2.82, 48.67], [-0.01, 1.13, 48.67], [-4.15, 8.05, 46.93], [-6.17, 3.99, 46.94], [-3.13, 10.07, 45.24], [-5.15, 6.02, 45.24], [-3.13, 5.01, 43.82], [-1.1, 9.06, 43.82], [-4.14, 2.98, 42.4], [-0.09, 0.96, 42.4], [-4.14, 8.05, 40.72], [-6.17, 3.99, 40.72], [-3.13, 10.07, 39.04], [-5.15, 6.02, 39.04], [-3.13, 5.01, 37.62], [-1.1, 9.06, 37.62], [-4.14, 2.98, 36.2], [-0.09, 0.96, 36.2], [-4.14, 8.05, 34.52], [-6.17, 3.99, 34.52], [-3.13, 10.07, 32.85], [-5.15, 6.02, 32.85], [-3.13, 5.01, 31.42], [-1.1, 9.06, 31.42], [-4.13, 2.98, 29.97], [-0.11, 0.96, 29.97], [-4.15, 8.03, 28.3], [-6.18, 3.98, 28.3], [-3.34, 10.16, 26.62], [-4.96, 5.92, 26.63], [-1.54, 8.76, 25.41]], "largest_force_eV_per_A": 0.048}, "notes_on_the_results": {"warnings": ["AgLaOS's bare levels, and so the dipole, are those of its partly filled plane, and may be far from a real surface's. So may the line-up, where the crystals hardly bond.", "CdZnTe₂'s bare levels, and so the dipole, are those of its partly filled plane, and may be far from a real surface's. So may the line-up, where the crystals hardly bond.", "The joined cell has rearranged, moving an atom of Ag in AgLaOS by 2.7 Å, and another search could end elsewhere.", "Alone, the slab of AgLaOS has rearranged, moving an atom of Ag by 2.9 Å, much as in the joined cell. Its bare levels are that slab's, and the work is measured against it.", "Alone, the slab of CdZnTe₂ has rearranged, moving an atom of Zn by 1.4 Å. Its bare levels are that slab's, and the work is measured against it.", "Another arrangement ties with the reported one, so its values could have come first."], "why_null": "Values of bare_ionisation_energy_eV, bare_electron_affinity_eV, work_of_separation_J_per_m2, interface_dipole_eV and other_endings that aren't known to be sound are left out."}, "run_times": ["structure search with the learned potential PET-MAD and D3 (144 atoms): 411 s on 16 vCPUs (AMD EPYC).", "r²SCAN+rVV10 potentials and edges of a bulk crystal in our DFT code, 2 runs (4 to 8 atoms): 5 to 13 s each on 16 vCPUs (AMD EPYC, Intel Xeon).", "HSE06 band edges of a bulk crystal in our DFT code, 2 runs (4 to 8 atoms): 8 to 17 s each on 16 vCPUs (AMD EPYC, Intel Xeon).", "r²SCAN+rVV10 relaxation of a slab in our DFT code, 3 runs (64 to 144 atoms): 80 to 1,003 s each on 16 vCPUs (Intel Xeon).", "r²SCAN+rVV10 single point of a slab in our DFT code (144 atoms): 325 s on 60 vCPUs (Intel Xeon).", "r²SCAN+rVV10 single point of a slab in our DFT code, 2 runs (64 to 80 atoms): 102 to 130 s each on 16 vCPUs (AMD EPYC, Intel Xeon).", "structure search with the learned potential PET-MAD and D3 (144 atoms): 304 s on 16 vCPUs (Intel Xeon).", "r²SCAN+rVV10 single point of a slab in our DFT code, 2 runs (144 atoms): 210 to 581 s each on 32 vCPUs (AMD EPYC, Intel Xeon).", "r²SCAN+rVV10 single point of a slab in our DFT code, 3 runs (64 to 80 atoms): 78 to 226 s each on 16 vCPUs (AMD EPYC, Intel Xeon).", "potentials and band edges of a bulk crystal in our DFT code, in r²SCAN+rVV10, 2 runs (4 to 8 atoms): 3 to 8 s each on 16 vCPUs (AMD EPYC, Intel Xeon).", "r²SCAN+rVV10 relaxation of a slab in our DFT code, 2 runs (64 to 144 atoms): 77 to 1,090 s each on 16 vCPUs (AMD EPYC, Intel Xeon).", "energies of bare slabs, with their faces cut and relaxed, in the learned potential PET-MAD with D3 (64 atoms): 37 s on 4 vCPUs (AMD EPYC).", "HSE06 band edges of AgLaOS, at listed points and over the zone, in our DFT code (8 atoms): 15 s on 16 vCPUs (Intel Xeon).", "HSE06 band edges of CdZnTe₂, at listed points and over the zone, in our DFT code (4 atoms): 14 s on 16 vCPUs (Intel Xeon)."]}